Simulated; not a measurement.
{"formula": "Sc8Ni2Pt", "space_group": "C2/m", "property": "Bader charges", "method": {"name": "r²SCAN, with Bader's analysis of the density", "program": "our DFT code", "known_error": "In our tests on over 100 crystals, our DFT code's and VASP's mean charges of an element differed by 0.01 e in the median, and by about 0.3 e at most, in perchlorates, where our DFT code's match a calculation with all the electrons."}, "notes": ["Sites are numbered by element in the order of the structure's list, and are given only where an element's atoms differ by 0.05 e or more.", "A Bader charge is not an oxidation state: in a salt it's usually smaller, and in an alloy it also counts how the atoms share the space.", "Our own script averages the atoms' charges, and gives any maximum of the density on a bond between two like atoms of a non-metal or metalloid to those atoms.", "Electrons between the atoms, as in an electride, count as an atom's unless the density has a maximum there.", "The values leave out spin–orbit coupling."], "caution": "The crystal's structure or ground state is in some doubt; see the notes after the results.", "structure": {"cell": {"a": 15.783, "b": 4.68, "c": 6.268, "beta": 108.96}, "sites": [["Sc", "4i", 0.0974, 0, 0.4583], ["Sc", "4i", 0.1736, 0, 0.9762], ["Sc", "4i", 0.3036, 0, 0.6872], ["Sc", "4i", 0.4663, 0, 0.2152], ["Ni", "4i", 0.3177, 0, 0.3006], ["Pt", "2a", 0, 0, 0]], "relaxed_in": "r²SCAN", "starting_structure": "a guess, made by putting other elements into another crystal's structure, and relaxing or resizing it with learned potentials"}, "values": {"mean_charges_e": {"Sc": 1.24, "Ni": -3.16, "Pt": -3.61}, "charges_of_unlike_sites_e": {"Sc1": 1.12, "Sc2": 1.33, "Sc3": 1.21, "Sc4": 1.31}, "mean_basin_volumes_Å3": {"Sc": 13.9, "Ni": 33.2, "Pt": 41.5}}, "ground_state": {"method": "r²SCAN", "program": "our DFT code", "energy_above_hull_meV_per_atom": 2, "magnetic_order": "ferromagnetic", "kind_of_order_is_decided_in_this_method": false}, "notes_on_the_results": {"notes": ["The remaining notes are on the crystal's structure and ground state.", "The magnetic order is undecided, since the lowest states are too close to rank with confidence. DFT often gives a metal weak moments that the real one lacks, so this one's may not be real."]}, "run_times": {"this_property": ["Our DFT code, r²SCAN single point with Bader charges (11 atoms, 432 k-points, spin-polarised): 68 s on 16 vCPUs (AMD EPYC)."]}}